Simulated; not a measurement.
{"series": "Covers on the 1.84 nm (111) film of CoSi2 (fluorite) with both faces ending in Si that, as cut, lies 0.77 Å above the next layer, of Co", "what_changes": "the element on its upper face, at 8.2 atoms per nm²", "about": "These values are gathered from the members' own records, and the series may have further members that aren't given here. A pair of members is compared in the methods that have both. The methods disagree on it if two put it in opposite orders, each by more than any stated margin, and it's otherwise too close to tell if one is within that margin. Signs are counted likewise. A percentage is null where the mean size is within the margin. Agreement between methods doesn't show that they're right.", "quantities": [{"quantity": "the change in the ballistic conductance along [10-1], in % of the bare film's", "methods_and_checks": [{"for": ["F", "H"], "about": "Plane-wave DFT in VASP, for perfect, free-standing cuts through the crystal, relaxed in r²SCAN, and scaled to each other method's lattice. The cover has one atom in each repeat of the bare film, or 8.2 per nm². It's perfectly ordered, so it changes the bands but scatters nothing. Its atoms lie 3.8 Å apart, in rows that are 3.3 Å apart and run at 60° to [10-1] and 30° to [1-21]. Sizes are nominal. The ballistic conductance counts the open channels at 300 K, and isn't a resistivity. It hasn't been checked against measurements."}, {"for": ["N", "O"], "about": "Plane-wave DFT in VASP, for perfect, free-standing cuts through the crystal, relaxed in r²SCAN, and scaled to each other method's lattice. The cover has one atom in each repeat of the bare film, or 8.2 per nm². It's perfectly ordered, so it changes the bands but scatters nothing. Its atoms lie 3.8 Å apart, in rows that are 3.3 Å apart and run at 0° to [10-1] and 90° to [1-21]. Sizes are nominal. The ballistic conductance counts the open channels at 300 K, and isn't a resistivity. It hasn't been checked against measurements."}], "members": [{"member": "F", "note": "An atom moved by 0.9 Å from the bare film, so this has partly rebuilt itself, and may no longer have the named faces or the crystal's packing.", "r²SCAN": -12.0, "PBEsol": -12.0, "RPBE": -12.0}, {"member": "H", "r²SCAN": -17.0, "PBEsol": -16.0, "RPBE": -17.0}, {"member": "N", "note": "In r²SCAN the cover is unstable to its molecules at this coverage.", "r²SCAN": -20.0, "PBEsol": -21.0, "RPBE": -21.0}, {"member": "O", "r²SCAN": -12.0, "PBEsol": -13.0, "RPBE": -13.0}], "agreement": {"margin": 3.0, "all methods": {"on_each_member's_sign": {"agree": 4, "disagree": 0}, "on_each_pair's_order": {"agree": 3, "disagree": 0, "too_close_to_tell": 3}}, "PBEsol against r²SCAN": {"on_each_member's_sign": {"agree": 4, "disagree": 0}, "on_each_pair's_order": {"agree": 3, "disagree": 0, "too_close_to_tell": 3}, "mean_difference": -0.25, "mean_absolute_difference_as_percent_of_the_mean_size": 4.9, "mean_absolute_difference_in_changes_between_members_as_percent_of_their_mean_size": 24.1}, "RPBE against r²SCAN": {"on_each_member's_sign": {"agree": 4, "disagree": 0}, "on_each_pair's_order": {"agree": 4, "disagree": 0, "too_close_to_tell": 2}, "mean_difference": -0.5, "mean_absolute_difference_as_percent_of_the_mean_size": 3.3, "mean_absolute_difference_in_changes_between_members_as_percent_of_their_mean_size": 13.8}}}, {"quantity": "the change in the ballistic conductance along [1-21], in % of the bare film's", "methods_and_checks": [{"for": ["F", "H"], "about": "Plane-wave DFT in VASP, for perfect, free-standing cuts through the crystal, relaxed in r²SCAN, and scaled to each other method's lattice. The cover has one atom in each repeat of the bare film, or 8.2 per nm². It's perfectly ordered, so it changes the bands but scatters nothing. Its atoms lie 3.8 Å apart, in rows that are 3.3 Å apart and run at 60° to [10-1] and 30° to [1-21]. Sizes are nominal. The ballistic conductance counts the open channels at 300 K, and isn't a resistivity. It hasn't been checked against measurements."}, {"for": ["N", "O"], "about": "Plane-wave DFT in VASP, for perfect, free-standing cuts through the crystal, relaxed in r²SCAN, and scaled to each other method's lattice. The cover has one atom in each repeat of the bare film, or 8.2 per nm². It's perfectly ordered, so it changes the bands but scatters nothing. Its atoms lie 3.8 Å apart, in rows that are 3.3 Å apart and run at 0° to [10-1] and 90° to [1-21]. Sizes are nominal. The ballistic conductance counts the open channels at 300 K, and isn't a resistivity. It hasn't been checked against measurements."}], "members": [{"member": "F", "note": "An atom moved by 0.9 Å from the bare film, so this has partly rebuilt itself, and may no longer have the named faces or the crystal's packing.", "r²SCAN": -13.0, "PBEsol": -13.0, "RPBE": -13.0}, {"member": "H", "r²SCAN": -16.0, "PBEsol": -15.0, "RPBE": -16.0}, {"member": "N", "note": "In r²SCAN the cover is unstable to its molecules at this coverage.", "r²SCAN": -19.0, "PBEsol": -20.0, "RPBE": -20.0}, {"member": "O", "r²SCAN": -7.0, "PBEsol": -9.0, "RPBE": -9.0}], "agreement": {"margin": 3.0, "all methods": {"on_each_member's_sign": {"agree": 4, "disagree": 0}, "on_each_pair's_order": {"agree": 4, "disagree": 0, "too_close_to_tell": 2}}, "PBEsol against r²SCAN": {"on_each_member's_sign": {"agree": 4, "disagree": 0}, "on_each_pair's_order": {"agree": 4, "disagree": 0, "too_close_to_tell": 2}, "mean_difference": -0.5, "mean_absolute_difference_as_percent_of_the_mean_size": 7.3, "mean_absolute_difference_in_changes_between_members_as_percent_of_their_mean_size": 25.6}, "RPBE against r²SCAN": {"on_each_member's_sign": {"agree": 4, "disagree": 0}, "on_each_pair's_order": {"agree": 4, "disagree": 0, "too_close_to_tell": 2}, "mean_difference": -0.75, "mean_absolute_difference_as_percent_of_the_mean_size": 5.5, "mean_absolute_difference_in_changes_between_members_as_percent_of_their_mean_size": 17.9}}}]}